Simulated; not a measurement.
{"material": "Pm-3m SrTiO₃(110) on P2₁/m HfSe₃(001)", "family": "junctions of semiconductors and insulators", "design": {"substrate": "HfSe3", "film": "SrTiO3", "fit": 1}, "method": "One abrupt interface between two stoichiometric slabs in vacuum, at 0 K, with the film strained to the substrate. Indices are on the axes of each space group's standard setting. Each crystal was relaxed beforehand in r²SCAN+rVV10 in VASP. The learned potential PET-MAD ranked its faces and endings, and with D3 chose the arrangement, and but for magnetic metals and some other magnets set the film's thinning and inner displacements and each slab's far face, which DFT holds as they are. r²SCAN+rVV10 in our DFT code (PAW, 480 eV, dipole correction) relaxed up to 6 Å on each side of the interface, and the same atoms of each slab alone, for up to three pairs of endings. The values are those of the pair with the highest work of separation less the cost of its two cuts, which is the potential's less what the bare slabs gain in DFT. Band edges are those of the unstrained bulk crystals in HSE06, plus any spin–orbit shift from r²SCAN in VASP, lined up by the atoms' potentials in each slab's middle, and followed to the interface along any field there.", "check_against_measurements": {"summary": "The valence offsets were compared with published measurements on 103 pairs, whatever face was measured, and the conduction offsets on 40, many of them derived from measured gaps. They were 0.91 and 0.93 eV off (root mean square). Half of the valence offsets were within 0.38 eV, but 19 missed by over 1 eV, and the worst by 3.9 eV. Sorted afterwards, those with a face that is said to be made neutral by a partly filled plane, or with a warning of a field, did no better than predicting no change, and those with a gap of over 6 eV were about 1.2 eV off. The work and the dipole are unchecked. About a fifth of the library was added after this comparison: most of its magnets, ordered alloys and semimetals, every crystal of over 24 atoms, and those with Pr, Nd or a noble gas.", "properties": {"valence offset": {"bar": "missed, with a mean error in a change of 0.92 eV, against a bar of 0.35 and 1.76 for predicting no change", "least_change_taken_as_resolved": "0.95 eV"}, "conduction offset": {"bar": "missed, with a mean error in a change of 0.70 eV, against a bar of 0.35 and 1.42 for predicting no change", "least_change_taken_as_resolved": "0.95 eV"}}}, "warnings": ["Nothing tests how far the two crystals would react in time, or whether this interface could be grown. Other faces, endings or oxygen contents can give very different values."], "caution": "Some of these results are doubtful; see the notes after them.", "substrate": {"formula": "HfSe3", "space_group": "P2_1/m", "lattice_lengths_A": [5.377, 3.723, 9.495], "face": "(001)", "cells_in_the_ending": 1, "outer_planes_before_relaxing": "Se₂, Hf at 1.6 Å, Se at 2.6 Å", "on_the_relaxed_bare_face": "each element's outermost atom lies at a depth of 0.0 Å for Se and 1.6 Å for Hf", "hse06_gap_eV": 0.83, "r2scan_rvv10_gap_without_spin_orbit_coupling_eV": 0.45, "spin_orbit_coupling_included": true, "bare_ionisation_energy_eV": 5.65, "bare_electron_affinity_eV": 4.82}, "film": {"formula": "SrTiO3", "space_group": "Pm-3m", "lattice_lengths_A": [3.902, 3.902, 3.902], "face": "(110)", "cells_in_the_ending": 1, "outer_planes_before_relaxing": "O, SrTiO at 1.4 Å, O₂ at 2.8 Å (the cut goes through a plane of O₂, and leaves it partly filled, with O)", "on_the_relaxed_bare_face": "each element's outermost atom lies at a depth of 0.0 Å for O, 1.0 Å for Ti and 1.2 Å for Sr", "note": "The lattice lengths are the unstrained crystal's, and the bare levels the strained film's.", "hse06_gap_eV": 3.34, "r2scan_rvv10_gap_without_spin_orbit_coupling_eV": 2.27, "spin_orbit_coupling_included": true, "bare_ionisation_energy_eV": 7.61, "bare_electron_affinity_eV": 4.28}, "fit": "1 cell of SrTiO₃(110) on 1 of HfSe₃(001), with [001] along [010], in 20.0 Å² and 59 atoms; the film is strained by −2.6% and −4.6% in the plane and +2.4% along its normal", "values": {"valence_offset_eV": -1.78, "conduction_offset_eV": 0.73, "work_of_separation_J_per_m2": 0.37, "shortest_distance_across_A": 3.32, "interface_dipole_eV": 0.18, "alignment": "straddling (type I), with the lower conduction edge in HfSe₃ and the higher valence edge in HfSe₃"}, "standard_errors": {}, "definitions": {"valence_offset_eV": "The film's valence edge less the substrate's.", "conduction_offset_eV": "The film's conduction edge less the substrate's.", "work_of_separation_J_per_m2": "The energy to part the interface into two relaxed slabs, with the film still strained.", "shortest_distance_across_A": "The shortest distance between an atom of the substrate and one of the film.", "interface_dipole_eV": "How far joining raises the film's levels against the substrate's, from where a common vacuum level puts them."}, "search": ["the learned potential PET-MAD, with D3's dispersion, relaxed 32 placings, and has a work of separation of 0.45 J/m² for this one", "HfSe₃ ends, before relaxing and in one cell of its face, in Se₂, Hf at 1.6 Å, Se at 2.6 Å", "SrTiO₃ ends, before relaxing and in one cell of its face, in O, SrTiO at 1.4 Å, O₂ at 2.8 Å (the cut goes through a plane of O₂, and leaves it partly filled, with O)"], "other_endings": [], "bonding": "shortest distance across 3.32 Å (O–Se, the film's atom first); contacts within 1.17 times their covalent radii and 0.7 Å of both atoms' shortest: Sr–Se 5.0 per nm² at 3.54 Å", "structure": {"cell_A": [[3.723, 0.0, 0.0], [0.0, 5.377, 0.0], [0.0, 0.0, 60.48]], "symbols": "Se Se Hf Se Se Hf Se Se Se Se Hf Se Se Hf Se Se Se Se Hf Se Se Hf Se Se O Sr Ti O O O Sr Ti O O O Sr Ti O O O Sr Ti O O O Sr Ti O O O Sr Ti O O O Sr Ti O O", "substrate_atoms": 24, "positions_from_the_learned_potential_A": [[0.93, 5.16, 6.97], [0.92, 2.14, 6.99], [2.79, 0.96, 8.59], [2.79, 3.65, 9.58], [0.93, 0.96, 10.56], [0.93, 3.65, 11.55], [2.79, 2.45, 13.15], [2.79, 4.82, 13.18], [0.93, 1.01, 16.39], [0.93, 3.38, 16.42], [2.79, 2.18, 18.02], [2.79, 4.88, 19.0], [0.93, 2.18, 19.98], [0.93, 4.88, 20.96], [2.79, 3.68, 22.56], [2.79, 0.67, 22.59], [0.93, 2.24, 25.8], [0.93, 4.61, 25.84], [2.79, 3.42, 27.43], [2.79, 0.72, 28.41], [0.93, 3.41, 29.4], [0.93, 0.71, 30.38], [2.8, 4.97, 32.08], [2.78, 1.95, 31.89], [0.89, 3.14, 53.51], [2.75, 4.22, 52.34], [0.88, 1.72, 52.51], [2.75, 1.23, 52.74], [0.88, 0.03, 51.03], [0.89, 2.67, 50.94], [2.75, 1.47, 49.55], [0.88, 4.19, 49.6], [2.75, 4.08, 49.6], [0.88, 2.77, 48.17], [0.88, 0.09, 48.17], [2.75, 4.12, 46.76], [0.88, 1.43, 46.76], [2.75, 1.43, 46.76], [0.88, 0.09, 45.35], [0.88, 2.77, 45.35], [2.75, 1.43, 43.94], [0.88, 4.12, 43.94], [2.75, 4.12, 43.94], [0.88, 2.77, 42.52], [0.88, 0.09, 42.52], [2.75, 4.12, 41.11], [0.88, 1.43, 41.11], [2.75, 1.43, 41.11], [0.88, 0.09, 39.67], [0.89, 2.78, 39.74], [2.74, 1.44, 38.34], [0.89, 4.17, 38.28], [2.75, 4.05, 38.29], [0.88, 2.62, 36.98], [0.89, 5.35, 36.82], [2.76, 4.17, 35.49], [0.89, 1.66, 35.43], [2.75, 1.21, 35.22], [0.89, 3.06, 34.38]], "relaxed_positions_A": [[0.93, 5.16, 6.97], [0.92, 2.14, 6.99], [2.79, 0.96, 8.59], [2.79, 3.65, 9.58], [0.93, 0.96, 10.56], [0.93, 3.65, 11.55], [2.79, 2.45, 13.15], [2.79, 4.82, 13.18], [0.93, 1.01, 16.39], [0.93, 3.38, 16.42], [2.79, 2.18, 18.02], [2.79, 4.88, 19.0], [0.93, 2.18, 19.98], [0.93, 4.88, 20.96], [2.79, 3.68, 22.56], [2.79, 0.67, 22.59], [0.93, 2.24, 25.8], [0.93, 4.61, 25.84], [2.79, 3.42, 27.43], [2.79, 0.72, 28.41], [0.93, 3.41, 29.4], [0.93, 0.72, 30.38], [2.79, 4.97, 32.09], [2.78, 1.96, 31.88], [0.89, 3.15, 53.54], [2.75, 4.22, 52.37], [0.89, 1.72, 52.53], [2.75, 1.23, 52.77], [0.89, 0.04, 51.06], [0.89, 2.67, 50.97], [2.75, 1.47, 49.58], [0.89, 4.2, 49.63], [2.75, 4.08, 49.63], [0.89, 2.78, 48.2], [0.89, 0.09, 48.2], [2.75, 4.12, 46.79], [0.89, 1.43, 46.79], [2.75, 1.43, 46.79], [0.89, 0.09, 45.38], [0.89, 2.78, 45.38], [2.75, 1.43, 43.97], [0.89, 4.12, 43.97], [2.75, 4.12, 43.97], [0.89, 2.78, 42.55], [0.89, 0.09, 42.55], [2.75, 4.12, 41.14], [0.89, 1.43, 41.14], [2.75, 1.43, 41.14], [0.89, 0.09, 39.7], [0.89, 2.78, 39.76], [2.75, 1.44, 38.36], [0.89, 4.17, 38.3], [2.75, 4.06, 38.3], [0.89, 2.64, 37.0], [0.89, 5.37, 36.85], [2.75, 4.18, 35.54], [0.89, 1.67, 35.44], [2.75, 1.21, 35.23], [0.89, 3.07, 34.41]], "largest_force_eV_per_A": 0.047}, "notes_on_the_results": {"warnings": ["In the slab of SrTiO₃, the elements' potentials have shifted from the bulk's by amounts that differ by 0.40 eV, and their mean places its edges.", "SrTiO₃'s bare levels, and so the dipole, are those of its partly filled plane, and may be far from a real surface's. So may the line-up, where the crystals hardly bond."]}, "run_times": ["structure search with the learned potential PET-MAD and D3 (59 atoms): 108 s on 16 vCPUs (AMD EPYC).", "r²SCAN+rVV10 potentials and edges of a bulk crystal in our DFT code, 2 runs (5 to 8 atoms): 4 to 6 s each on 16 vCPUs (AMD EPYC).", "HSE06 band edges of a bulk crystal in our DFT code, 2 runs (5 to 8 atoms): 5 to 15 s each on 16 vCPUs (AMD EPYC, Intel Xeon).", "r²SCAN+rVV10 relaxation of a slab in our DFT code, 3 runs (24 to 59 atoms): 49 to 146 s each on 16 vCPUs (Intel Xeon).", "r²SCAN+rVV10 single point of a slab in our DFT code, 3 runs (24 to 59 atoms): 25 to 109 s each on 16 vCPUs (Intel Xeon)."]}